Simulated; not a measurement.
{"material": "P4₂/mnm ZnF₂(101) on P2₁ Te₂O₅(001)", "family": "junctions of semiconductors and insulators", "design": {"substrate": "Te2O5", "film": "ZnF2", "fit": 1}, "method": "One abrupt interface between two stoichiometric slabs in vacuum, at 0 K, with the film strained to the substrate. Indices are on the axes of each space group's standard setting. Each crystal was relaxed beforehand in r²SCAN+rVV10 in VASP. The learned potential PET-MAD ranked its faces and endings, and with D3 chose the arrangement, and but for magnetic metals and some other magnets set the film's thinning and inner displacements and each slab's far face, which DFT holds as they are. r²SCAN+rVV10 in our DFT code (PAW, 480 eV, dipole correction) relaxed up to 6 Å on each side of the interface, and the same atoms of each slab alone, for up to three pairs of endings. The values are those of the pair with the highest work of separation less the cost of its two cuts, which is the potential's less what the bare slabs gain in DFT. Band edges are those of the unstrained bulk crystals in HSE06, plus any spin–orbit shift from r²SCAN in VASP, lined up by the atoms' potentials in each slab's middle, and followed to the interface along any field there.", "check_against_measurements": {"summary": "The valence offsets were compared with published measurements on 103 pairs, whatever face was measured, and the conduction offsets on 40, many of them derived from measured gaps. They were 0.91 and 0.93 eV off (root mean square). Half of the valence offsets were within 0.38 eV, but 19 missed by over 1 eV, and the worst by 3.9 eV. Sorted afterwards, those with a face that is said to be made neutral by a partly filled plane, or with a warning of a field, did no better than predicting no change, and those with a gap of over 6 eV were about 1.2 eV off. The work and the dipole are unchecked. About a fifth of the library was added after this comparison: most of its magnets, ordered alloys and semimetals, every crystal of over 24 atoms, and those with Pr, Nd or a noble gas.", "properties": {"valence offset": {"bar": "missed, with a mean error in a change of 0.92 eV, against a bar of 0.35 and 1.76 for predicting no change", "least_change_taken_as_resolved": "0.95 eV"}, "conduction offset": {"bar": "missed, with a mean error in a change of 0.70 eV, against a bar of 0.35 and 1.42 for predicting no change", "least_change_taken_as_resolved": "0.95 eV"}}}, "known_limit": "An outer plane is only partly filled on Te₂O₅(001) (which keeps O of a plane of O₂). Such a face's bare levels may be far from a real surface's, and so may the line-up where the crystals hardly bond. The comparison with measurements didn't count these among its partly filled polar planes.", "warnings": ["Nothing tests whether the two crystals would react, or whether this interface could be grown. Other faces, endings or oxygen contents can give very different values."], "substrate": {"formula": "Te2O5", "space_group": "P2_1", "lattice_lengths_A": [5.371, 4.681, 7.903], "face": "(001)", "cells_in_the_ending": 1, "outer_planes_before_relaxing": "O, Te at 0.8 Å, O₂ at 2.1 Å, O₂ at 3.0 Å", "hse06_gap_eV": 3.33, "r2scan_rvv10_gap_without_spin_orbit_coupling_eV": 2.56, "spin_orbit_coupling_included": true, "bare_ionisation_energy_eV": 8.28, "bare_electron_affinity_eV": 4.94}, "film": {"formula": "ZnF2", "space_group": "P4_2/mnm", "lattice_lengths_A": [4.683, 4.683, 3.132], "face": "(101)", "cells_in_the_ending": 1, "outer_planes_before_relaxing": "F₂, Zn₂ at 0.8 Å, F₂ at 1.6 Å, F₂ at 2.6 Å", "note": "The lattice lengths are the unstrained crystal's, and the bare levels the strained film's.", "hse06_gap_eV": 6.15, "r2scan_rvv10_gap_without_spin_orbit_coupling_eV": 4.2, "spin_orbit_coupling_included": true, "bare_ionisation_energy_eV": 9.95, "bare_electron_affinity_eV": 3.8}, "fit": "1 cell of ZnF₂(101) on 1 of Te₂O₅(001), with [010] along [010], in 25.1 Å² and 84 atoms; the film is strained by −0.1% and −4.7% in the plane and +2.6% along its normal", "values": {"valence_offset_eV": -1.27, "conduction_offset_eV": 1.54, "work_of_separation_J_per_m2": 0.98, "shortest_distance_across_A": 1.97, "interface_dipole_eV": 0.4, "alignment": "straddling (type I), with the lower conduction edge in Te₂O₅ and the higher valence edge in Te₂O₅"}, "standard_errors": {}, "definitions": {"valence_offset_eV": "The film's valence edge less the substrate's.", "conduction_offset_eV": "The film's conduction edge less the substrate's.", "work_of_separation_J_per_m2": "The energy to part the interface into two relaxed slabs, with the film still strained.", "shortest_distance_across_A": "The shortest distance between an atom of the substrate and one of the film.", "interface_dipole_eV": "How far joining raises the film's levels against the substrate's, from where a common vacuum level puts them."}, "search": ["the learned potential PET-MAD, with D3's dispersion, relaxed 32 placings, and has a work of separation of 0.95 J/m² for this one", "Te₂O₅ ends, before relaxing and in one cell of its face, in O, Te at 0.8 Å, O₂ at 2.1 Å, O₂ at 3.0 Å", "ZnF₂ ends, before relaxing and in one cell of its face, in F₂, Zn₂ at 0.8 Å, F₂ at 1.6 Å, F₂ at 2.6 Å"], "other_endings": [], "bonding": "shortest distance across 1.97 Å (Zn–O, the film's atom first); contacts within 1.17 times their covalent radii and 0.7 Å of both atoms' shortest: Zn–O 4.0 per nm² at 1.97 Å", "structure": {"cell_A": [[4.681, 0.0, 0.0], [0.0, 5.371, 0.0], [0.0, 0.0, 56.0]], "symbols": "O Te O O O O Te Te O O O O Te O O Te O O O O Te Te O O O O Te O O Te O O O O Te Te O O O O Te O F F Zn Zn F F F F Zn Zn F F F F Zn Zn F F F F Zn Zn F F F F Zn Zn F F F F Zn Zn F F F F Zn Zn F F", "substrate_atoms": 42, "positions_from_the_learned_potential_A": [[1.76, 0.84, 7.18], [0.27, 1.3, 8.07], [0.95, 2.68, 9.3], [0.42, 5.3, 9.45], [3.0, 1.24, 10.27], [3.07, 3.91, 10.31], [1.83, 2.62, 10.98], [4.15, 5.28, 11.13], [0.73, 3.98, 11.8], [0.68, 1.3, 11.83], [2.79, 2.54, 12.64], [3.33, 5.24, 12.82], [2.35, 1.25, 14.0], [3.99, 1.57, 14.84], [1.65, 2.97, 14.94], [0.01, 3.29, 15.77], [0.98, 4.67, 16.95], [0.44, 2.01, 17.13], [3.06, 3.3, 17.94], [3.05, 0.62, 17.97], [1.84, 4.66, 18.6], [4.18, 1.94, 18.8], [0.71, 0.62, 19.43], [0.72, 3.31, 19.47], [2.78, 4.59, 20.27], [3.33, 1.94, 20.45], [2.35, 3.32, 21.63], [3.99, 3.63, 22.47], [1.65, 5.04, 22.56], [0.01, 5.35, 23.4], [0.97, 1.35, 24.62], [0.44, 4.05, 24.75], [2.98, 5.26, 25.59], [3.1, 2.56, 25.61], [1.82, 1.3, 26.3], [4.16, 3.95, 26.42], [0.76, 2.7, 27.1], [0.62, 5.36, 27.13], [2.74, 1.24, 27.99], [3.26, 3.86, 28.07], [2.45, 5.18, 29.3], [4.04, 0.12, 30.15], [4.02, 0.79, 48.82], [3.38, 3.47, 48.81], [2.66, 1.9, 48.01], [0.06, 4.59, 48.01], [1.06, 2.95, 47.31], [1.66, 0.26, 47.31], [4.01, 4.5, 46.13], [3.39, 1.82, 46.13], [2.5, 0.18, 45.4], [0.21, 2.86, 45.4], [1.08, 1.27, 44.58], [1.63, 3.95, 44.58], [3.93, 2.77, 43.56], [3.46, 0.09, 43.56], [2.53, 3.9, 42.72], [0.19, 1.21, 42.72], [1.12, 5.02, 41.89], [1.59, 2.33, 41.89], [3.93, 1.11, 40.89], [3.46, 3.8, 40.89], [2.53, 2.24, 40.05], [0.19, 4.92, 40.05], [1.12, 3.36, 39.21], [1.59, 0.67, 39.21], [3.93, 4.83, 38.21], [3.46, 2.14, 38.21], [2.53, 0.58, 37.38], [0.19, 3.26, 37.38], [1.12, 1.7, 36.54], [1.59, 4.38, 36.54], [3.95, 3.18, 35.54], [3.46, 0.5, 35.54], [2.54, 4.31, 34.71], [0.2, 1.57, 34.71], [1.15, 0.04, 33.81], [1.63, 2.7, 33.97], [4.0, 1.53, 32.84], [3.53, 4.15, 32.9], [2.49, 2.56, 32.19], [0.18, 5.29, 31.92], [1.36, 3.81, 31.28], [1.68, 1.13, 31.15]], "relaxed_positions_A": [[1.76, 0.84, 7.18], [0.27, 1.3, 8.07], [0.95, 2.68, 9.3], [0.42, 5.3, 9.45], [3.0, 1.24, 10.27], [3.07, 3.91, 10.31], [1.83, 2.62, 10.98], [4.15, 5.28, 11.13], [0.73, 3.98, 11.8], [0.68, 1.3, 11.83], [2.79, 2.54, 12.64], [3.33, 5.24, 12.82], [2.35, 1.25, 14.0], [3.99, 1.57, 14.84], [1.65, 2.97, 14.94], [0.01, 3.29, 15.77], [0.98, 4.67, 16.95], [0.44, 2.01, 17.13], [3.06, 3.3, 17.94], [3.05, 0.62, 17.97], [1.84, 4.66, 18.6], [4.18, 1.94, 18.8], [0.71, 0.62, 19.43], [0.72, 3.31, 19.47], [2.78, 4.59, 20.27], [3.33, 1.94, 20.45], [2.35, 3.32, 21.63], [3.99, 3.63, 22.47], [1.65, 5.04, 22.56], [0.01, 5.35, 23.4], [0.97, 1.33, 24.62], [0.43, 4.04, 24.74], [3.02, 5.29, 25.59], [3.06, 2.59, 25.61], [1.82, 1.3, 26.29], [4.17, 3.95, 26.4], [0.72, 2.66, 27.08], [0.66, 5.33, 27.11], [2.73, 1.25, 27.99], [3.27, 3.89, 28.04], [2.46, 5.18, 29.27], [4.02, 0.14, 30.13], [4.0, 0.81, 48.81], [3.36, 3.49, 48.81], [2.64, 1.93, 48.0], [0.04, 4.61, 48.0], [1.04, 2.97, 47.31], [1.64, 0.29, 47.31], [3.98, 4.52, 46.12], [3.37, 1.84, 46.12], [2.48, 0.2, 45.4], [0.19, 2.89, 45.4], [1.06, 1.29, 44.57], [1.61, 3.98, 44.57], [3.91, 2.8, 43.55], [3.44, 0.11, 43.55], [2.51, 3.92, 42.72], [0.16, 1.23, 42.72], [1.1, 5.04, 41.88], [1.57, 2.36, 41.88], [3.91, 1.14, 40.88], [3.44, 3.82, 40.88], [2.51, 2.26, 40.04], [0.16, 4.94, 40.04], [1.1, 3.38, 39.21], [1.57, 0.7, 39.21], [3.91, 4.85, 38.21], [3.44, 2.16, 38.21], [2.51, 0.6, 37.37], [0.16, 3.29, 37.37], [1.1, 1.72, 36.54], [1.57, 4.41, 36.54], [3.93, 3.2, 35.54], [3.43, 0.53, 35.54], [2.52, 4.34, 34.7], [0.16, 1.6, 34.71], [1.11, 0.06, 33.82], [1.61, 2.71, 33.99], [3.98, 1.55, 32.83], [3.49, 4.18, 32.89], [2.45, 2.57, 32.2], [0.15, 5.3, 31.91], [1.31, 3.8, 31.29], [1.67, 1.13, 31.17]], "largest_force_eV_per_A": 0.026}, "run_times": ["structure search with the learned potential PET-MAD and D3 (84 atoms): 154 s on 16 vCPUs (Intel Xeon).", "r²SCAN+rVV10 potentials and edges of a bulk crystal in our DFT code, 2 runs (6 to 14 atoms): 5 to 13 s each on 16 vCPUs (AMD EPYC).", "HSE06 band edges of a bulk crystal in our DFT code, 2 runs (6 to 14 atoms): 7 to 17 s each on 16 vCPUs (AMD EPYC).", "r²SCAN+rVV10 relaxation of a slab in our DFT code, 3 runs (42 to 84 atoms): 20 to 486 s each on 16 vCPUs (AMD EPYC, Intel Xeon).", "r²SCAN+rVV10 single point of a slab in our DFT code, 3 runs (42 to 84 atoms): 28 to 97 s each on 16 vCPUs (AMD EPYC, Intel Xeon)."]}